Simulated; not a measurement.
{"series": "Wet etching by OH⁻, with 2 further water molecules: Si–SiH₃, with OH or SiH₃ on the centre", "what_changes": "the number of SiH₃ groups on the centre", "about": "These values are gathered from the members' own records, and the series may have further members that aren't given here. A pair of members is compared in the methods that have both. The methods disagree on it if two put it in opposite orders, each by more than any stated margin, and it's otherwise too close to tell if one is within that margin. Signs are counted likewise. A percentage is null where the mean size is within the margin. Agreement between methods doesn't show that they're right.", "quantities": [{"quantity": "the free-energy barrier at 25 °C, in kJ/mol, as the largest rise from the separate reactants, their complex or an intermediate", "methods_and_checks": ["Each cluster is a free molecule, whose name gives the bond that breaks after a dash, or as atoms 1 and 2 of its SMILES, and one step's rate isn't a film's etch rate. The functionals' values are def2-TZVPD single points by PySCF 2.15.1, in SMD water unless another continuum is named, on B3LYP-D4's structures, which a learned potential proposed, and with B3LYP-D4's vibrations. Any CCSD(T) is Psi4 1.11's DLPNO, with MP2's correction to the basis limit and ωB97M-V's solvation. The separate reactants are the cluster alone, and the etchant with its waters, each at 1 mol/L but for water, which is pure. Every method's barrier is along the path whose top is the lowest found by ωB97M-V, though it may start from a minimum beside that path, and every method's highest free energy is on that same path, which needn't be the lowest by the other methods. These calculations missed their check against measurements. ωB97M-V's barriers are 13 kJ/mol (17%) off on average for molecules in water, and order 49 of 53 clearly different pairs rightly, but its differences are about as far off as the measured ones are large. Against films' etch rates it's 27 kJ/mol (30%) off for Si, Ge and their compounds, and 44 (54%) too low for metals' oxides. It orders only 24 of 35 clear pairs of films rightly, and wrongly makes nitride faster than silica in dilute HF, and Ge slower than Si in H₂O₂.", "Water's own path also runs in such a bath, so a barrier above water's doesn't mean that this etchant slows the step."], "members": [{"member": "Si(OH)₃–SiH₃", "note": "Associative.", "ωB97M-V": 45.8, "PBE0-D3(BJ)": 52.8, "r²SCAN-D4": 48.6, "LC-ωPBE-D3(BJ)": 48.1, "CCSD(T)": 51.3, "ωB97M-V in C-PCM": 43.8}, {"member": "Si(SiH₃)(OH)₂–SiH₃", "note": "Associative.", "ωB97M-V": 44.1, "PBE0-D3(BJ)": 51.5, "r²SCAN-D4": 49.4, "LC-ωPBE-D3(BJ)": 45.8, "CCSD(T)": 52.6, "ωB97M-V in C-PCM": 44.3}, {"member": "Si(SiH₃)₂(OH)–SiH₃", "note": "Associative.", "ωB97M-V": 54.5, "PBE0-D3(BJ)": 62.4, "r²SCAN-D4": 60.0, "LC-ωPBE-D3(BJ)": 60.6, "CCSD(T)": 64.0, "ωB97M-V in C-PCM": 54.6}], "agreement": {"margin": 4.0, "all methods": {"on_each_member's_sign": {"agree": 3, "disagree": 0}, "on_each_pair's_order": {"agree": 2, "disagree": 0, "too_close_to_tell": 1}}, "PBE0-D3(BJ) against ωB97M-V": {"on_each_member's_sign": {"agree": 3, "disagree": 0}, "on_each_pair's_order": {"agree": 2, "disagree": 0, "too_close_to_tell": 1}, "mean_difference": 7.43, "mean_absolute_difference_as_percent_of_the_mean_size": 15.4, "mean_absolute_difference_in_changes_between_members_as_percent_of_their_mean_size": 8.7}, "r²SCAN-D4 against ωB97M-V": {"on_each_member's_sign": {"agree": 3, "disagree": 0}, "on_each_pair's_order": {"agree": 2, "disagree": 0, "too_close_to_tell": 1}, "mean_difference": 4.53, "mean_absolute_difference_as_percent_of_the_mean_size": 9.4, "mean_absolute_difference_in_changes_between_members_as_percent_of_their_mean_size": 26.0}, "LC-ωPBE-D3(BJ) against ωB97M-V": {"on_each_member's_sign": {"agree": 3, "disagree": 0}, "on_each_pair's_order": {"agree": 2, "disagree": 0, "too_close_to_tell": 1}, "mean_difference": 3.37, "mean_absolute_difference_as_percent_of_the_mean_size": 7.0, "mean_absolute_difference_in_changes_between_members_as_percent_of_their_mean_size": 42.3}, "CCSD(T) against ωB97M-V": {"on_each_member's_sign": {"agree": 3, "disagree": 0}, "on_each_pair's_order": {"agree": 2, "disagree": 0, "too_close_to_tell": 1}, "mean_difference": 7.83, "mean_absolute_difference_as_percent_of_the_mean_size": 16.3, "mean_absolute_difference_in_changes_between_members_as_percent_of_their_mean_size": 38.5}, "ωB97M-V in C-PCM against ωB97M-V": {"on_each_member's_sign": {"agree": 3, "disagree": 0}, "on_each_pair's_order": {"agree": 2, "disagree": 0, "too_close_to_tell": 1}, "mean_difference": -0.567, "mean_absolute_difference_as_percent_of_the_mean_size": 1.6, "mean_absolute_difference_in_changes_between_members_as_percent_of_their_mean_size": 21.2}}}, {"quantity": "the path's highest free energy above the separate reactants at 25 °C, in kJ/mol", "methods_and_checks": ["Each cluster is a free molecule, whose name gives the bond that breaks after a dash, or as atoms 1 and 2 of its SMILES, and one step's rate isn't a film's etch rate. The functionals' values are def2-TZVPD single points by PySCF 2.15.1, in SMD water unless another continuum is named, on B3LYP-D4's structures, which a learned potential proposed, and with B3LYP-D4's vibrations. Any CCSD(T) is Psi4 1.11's DLPNO, with MP2's correction to the basis limit and ωB97M-V's solvation. The separate reactants are the cluster alone, and the etchant with its waters, each at 1 mol/L but for water, which is pure. Every method's barrier is along the path whose top is the lowest found by ωB97M-V, though it may start from a minimum beside that path, and every method's highest free energy is on that same path, which needn't be the lowest by the other methods. These calculations missed their check against measurements. ωB97M-V's barriers are 13 kJ/mol (17%) off on average for molecules in water, and order 49 of 53 clearly different pairs rightly, but its differences are about as far off as the measured ones are large. Against films' etch rates it's 27 kJ/mol (30%) off for Si, Ge and their compounds, and 44 (54%) too low for metals' oxides. It orders only 24 of 35 clear pairs of films rightly, and wrongly makes nitride faster than silica in dilute HF, and Ge slower than Si in H₂O₂.", "Water's own path also runs in such a bath, so a barrier above water's doesn't mean that this etchant slows the step."], "members": [{"member": "Si(OH)₃–SiH₃", "ωB97M-V": 20.7, "PBE0-D3(BJ)": 25.0, "r²SCAN-D4": 18.1, "LC-ωPBE-D3(BJ)": 27.0, "CCSD(T)": 24.7, "ωB97M-V in C-PCM": 11.7}, {"member": "Si(SiH₃)(OH)₂–SiH₃", "ωB97M-V": 20.1, "PBE0-D3(BJ)": 24.6, "r²SCAN-D4": 18.6, "LC-ωPBE-D3(BJ)": 26.4, "CCSD(T)": 26.5, "ωB97M-V in C-PCM": 11.3}, {"member": "Si(SiH₃)₂(OH)–SiH₃", "ωB97M-V": 25.0, "PBE0-D3(BJ)": 30.9, "r²SCAN-D4": 25.2, "LC-ωPBE-D3(BJ)": 33.3, "CCSD(T)": 30.3, "ωB97M-V in C-PCM": 17.6}], "agreement": {"margin": 4.0, "all methods": {"on_each_member's_sign": {"agree": 3, "disagree": 0}, "on_each_pair's_order": {"agree": 1, "disagree": 0, "too_close_to_tell": 2}}, "PBE0-D3(BJ) against ωB97M-V": {"on_each_member's_sign": {"agree": 3, "disagree": 0}, "on_each_pair's_order": {"agree": 2, "disagree": 0, "too_close_to_tell": 1}, "mean_difference": 4.9, "mean_absolute_difference_as_percent_of_the_mean_size": 22.3, "mean_absolute_difference_in_changes_between_members_as_percent_of_their_mean_size": null}, "r²SCAN-D4 against ωB97M-V": {"on_each_member's_sign": {"agree": 3, "disagree": 0}, "on_each_pair's_order": {"agree": 2, "disagree": 0, "too_close_to_tell": 1}, "mean_difference": -1.3, "mean_absolute_difference_as_percent_of_the_mean_size": 6.5, "mean_absolute_difference_in_changes_between_members_as_percent_of_their_mean_size": null}, "LC-ωPBE-D3(BJ) against ωB97M-V": {"on_each_member's_sign": {"agree": 3, "disagree": 0}, "on_each_pair's_order": {"agree": 2, "disagree": 0, "too_close_to_tell": 1}, "mean_difference": 6.97, "mean_absolute_difference_as_percent_of_the_mean_size": 31.8, "mean_absolute_difference_in_changes_between_members_as_percent_of_their_mean_size": null}, "CCSD(T) against ωB97M-V": {"on_each_member's_sign": {"agree": 3, "disagree": 0}, "on_each_pair's_order": {"agree": 1, "disagree": 0, "too_close_to_tell": 2}, "mean_difference": 5.23, "mean_absolute_difference_as_percent_of_the_mean_size": 23.9, "mean_absolute_difference_in_changes_between_members_as_percent_of_their_mean_size": null}, "ωB97M-V in C-PCM against ωB97M-V": {"on_each_member's_sign": {"agree": 3, "disagree": 0}, "on_each_pair's_order": {"agree": 2, "disagree": 0, "too_close_to_tell": 1}, "mean_difference": -8.4, "mean_absolute_difference_as_percent_of_the_mean_size": 38.3, "mean_absolute_difference_in_changes_between_members_as_percent_of_their_mean_size": null}}}]}